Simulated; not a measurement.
{"series": "Pairs of Zn on a site of Al with a defect on a site of O in α-Al2O3, at the charge +1", "what_changes": "the partner", "about": "These values are gathered from the members' own records, and the series may have further members that aren't given here. A pair of members is compared in the methods that have both. The methods disagree on it if two put it in opposite orders, each by more than any stated margin, and it's otherwise too close to tell if one is within that margin. Signs are counted likewise. A percentage is null where the mean size is within the margin. Agreement between methods doesn't show that they're right.", "quantities": [{"quantity": "the relaxation volume with the Fermi level tied to the conduction band's edge, in Å³", "methods_and_checks": ["Plane-wave PAW DFT, from supercells' stresses, with each method on its own lattice. Against measurements, and as a share of their mean size, HSE06 missed the volumes of 12 dopants in Si, Ge, GaAs and diamond by 20% on average, the pressure shifts of 16 levels in Si, Ge, GaAs and InP by 19%, and the traceless dipoles of 6 defects in Si and diamond by 26%, with every clear sign right. Most of those levels' shifts are largely the band's own. No other host was checked, and so no oxide or nitride."], "members": [{"member": "C on a site of O", "HSE06": 17.2, "DD-r²SCAN": 16.7, "r²SCAN": 16.9}, {"member": "Cl on a site of O", "HSE06": 25.7, "DD-r²SCAN": 25.4, "r²SCAN": 24.9}, {"member": "F on a site of O", "HSE06": 15.4, "DD-r²SCAN": 15.2}, {"member": "a vacancy of O", "HSE06": 14.1, "DD-r²SCAN": 13.6, "r²SCAN": 13.5}], "agreement": {"margin": 0.7, "all methods": {"on_each_member's_sign": {"agree": 4, "disagree": 0}, "on_each_pair's_order": {"agree": 6, "disagree": 0}}, "DD-r²SCAN against HSE06": {"on_each_member's_sign": {"agree": 4, "disagree": 0}, "on_each_pair's_order": {"agree": 6, "disagree": 0}, "mean_difference": -0.375, "mean_absolute_difference_as_percent_of_the_mean_size": 2.1, "mean_absolute_difference_in_changes_between_members_as_percent_of_their_mean_size": 3.0}, "r²SCAN against HSE06": {"on_each_member's_sign": {"agree": 3, "disagree": 0}, "on_each_pair's_order": {"agree": 3, "disagree": 0}, "mean_difference": -0.567, "mean_absolute_difference_as_percent_of_the_mean_size": 3.0, "mean_absolute_difference_in_changes_between_members_as_percent_of_their_mean_size": 4.3}}}]}